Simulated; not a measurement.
{"formula": "Fr2AuCl4", "space_group": "P4/mmm", "property": "altermagnetism and spin splitting", "method": {"name": "r²SCAN+rVV10", "program": "dft", "known_error": "Its classing of a given order agreed with a second analysis for all 137 antiferromagnets in our tests, so it is as sure as the calculated order and structure."}, "notes": ["The values leave out spin–orbit coupling.", "The remaining notes are on the crystal's structure and ground state.", "Nearly all the compounds of Fr from which the hull is built are copies of like elements' compounds, so a missing competing phase is likelier than usual.", "Without a U, the gap in r²SCAN+rVV10 of a compound with moments on an open d shell can be several times too narrow.", "r²SCAN+rVV10 can choose the wrong magnetic order, or give one to a crystal that really has none."], "values": {"is_altermagnet": false, "largest_spin_moment_within_a_sphere_μB": 0.43}, "structure": {"cell": {"a": 7.669, "c": 4.633}, "sites": [["Fr", "2e", 0, 0.5, 0.5], ["Au", "1a", 0, 0, 0], ["Cl", "4j", 0.225, 0.225, 0]], "relaxed_in": "r²SCAN+rVV10", "starting_structure": "a guess, made by putting other elements into another crystal's structure, with its cell estimated from like compounds, by learned potentials and a fit to DFT's volumes"}, "ground_state": {"method": "r²SCAN+rVV10", "program": "dft", "energy_above_hull_meV_per_atom": 83, "magnetic_order": "antiferromagnetic"}, "notes_on_the_results": {"notes": ["In the calculated order, spins are opposed in all of the Au–Au pairs at 4.63 Å. The real crystal's pattern can be another.", "It isn't an altermagnet, since a translation takes one spin's atoms to the other's, which makes the two spins' bands the same at every k-point. None of the orders that were searched is one."]}}